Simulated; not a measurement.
{"what": "One F atom of 5 eV hits bare Cu(111), along the normal, as an ion from a plasma would", "aimed_at": "point 1 of an evenly scattered sequence", "series": "Other records change one of the energy, the projectile, the angle, the aim and the surface.", "method": "Born–Oppenheimer dynamics on r²SCAN forces from plane-wave PAW DFT in VASP, at a cutoff of 400 eV, with the PAW files Cu and F_GW_new, the Γ point, Gaussian smearing of 0.2 eV and no dipole correction. Our script moved the atoms by velocity Verlet, with a varying time step. The slab was relaxed in r²SCAN, to forces of 0.03 eV/Å, and starts at rest, with no thermal or zero-point motion. The F arrives as a neutral atom with 5 eV far from the surface, and stands for an ion that has been neutralised on its way in. It starts 1.1 Å beyond a bond's length, without spin, which the metal would soon quench, and at the speed that gives the total energy of the spin-polarised atom far away. The atoms at the slab's back are on weak springs, with friction and a mass of at least 16 daltons, so that they take up the shock as a deep solid would. Atoms over 5.2 Å to the side of the first contact have a weaker friction, which takes up what would have spread sideways, unless the projectile has touched them or they're off their sites. Spin-polarised states are tried as atoms come loose, but only for H and for those with two or more unpaired electrons when free, and not always for fast ones, which can be taken out from 1 Å beyond a bond's length. If a trial's state is lower, and the atom or group that gains the moment is loose, that gets the difference back as motion, having been pulled back by too high a state. Otherwise the difference is lost. Whatever comes clear of the slab is taken out of the cell, and its energy is corrected for the rest of its way by calculating it and the slab apart. The run ends 60 fs after the last atom had 1 eV or was on its way out, or at a limit of time or steps. It goes on for up to 510 fs after the hardest collision while a halogen, or a projectile heavier than He, is driven in and most of the energy is potential, since it may then rebound. If a bond has changed, an atom other than H is over 2 Å from its place, or the slab has gained or lost an atom, it's then relaxed with its back held, which is a sudden quench.", "surface": "The slab was cut from the bulk crystal, with 5 atomic layers. The lowest 2 are held at the bulk's places. For this impact it was repeated sideways, to 2.58 times the area. The cell is Cu₁₅₅, over 170 Å², and 8.2 Å thick. Here only 31 atoms count as its back, and the rest are free.", "known_errors": "This is one trajectory, and no yield or mean. The first collision changes smoothly with the aim and the energy, but what leaves and what damage stays can change wholly with a shift of a few tenths of an Å, as a real surface's vibrations would bring. The surface is undamaged, where one under a plasma is soon disordered. The electrons stay in their ground state, so an ion's neutralisation energy and any heating of the electrons are left out. The usual cells' sizes and frictions were tested with the learned potential NEP89 and a ZBL repulsion, on 780 impacts of Ar at 25 to 75 eV on 13 surfaces, against cells of about 800 to 1,500 atoms, which for the amorphous ones were wider but no deeper. The projectile's fate was the same in 97%, and the energy that it kept differed by a mean 0.4% of the impact's. Where either cell lost an atom off its top, both lost as many in about 70%. The counts of broken bonds differed by 28% of their mean. This sort of impact hasn't been checked against measurements.", "doubts": ["Some of these results are doubtful; see the notes after them."], "depths": "Depths count down from the host's top, which is the highest atom of its own elements in the slab at rest, outside any loose molecule, and are negative above that. Bonds are judged by distance.", "first_atoms_near_the_line_of_flight_in_r²SCAN": [{"atom": "Cu", "depth_Å": 0.0, "off_the_line_by_Å": 0.71, "bonded_to": "9 Cu", "its_shortest_bond_Å": 2.51, "Bader_charge_e": -0.03}, {"atom": "Cu", "depth_Å": 0.0, "off_the_line_by_Å": 1.9, "bonded_to": "9 Cu", "its_shortest_bond_Å": 2.51, "Bader_charge_e": -0.03}, {"atom": "Cu", "depth_Å": 0.0, "off_the_line_by_Å": 1.96, "bonded_to": "9 Cu", "its_shortest_bond_Å": 2.51, "Bader_charge_e": -0.03}, {"atom": "Cu", "depth_Å": 2.08, "off_the_line_by_Å": 0.74, "bonded_to": "12 Cu", "its_shortest_bond_Å": 2.51, "Bader_charge_e": 0.03}], "outcome_in_r²SCAN": "The F stays, and once relaxed lies 1.5 Å above the host's top, bonded to 3 Cu (2.08 to 2.09 Å). Nothing leaves within 703 fs. Once relaxed, the slab's remaining atoms are within 0.1 Å of their places, and no bond between them is broken or new.", "the_trajectory_in_r²SCAN": {"fs": 703, "steps": 326, "the_projectile's_greatest_depth_Å": -1.02, "its_closest_approaches_Å": {"Cu": 1.36}, "greatest_kinetic_energy_of_one_of_the_slab's_atoms_eV": {"Cu": {"in_the_trajectory": 3.69, "from_a_head-on_collision_of_two_free_atoms": 3.54}}, "where_the_energy_is_at_the_end_eV": {"the_motion_of_all_that_left": 0.0, "the_motion_of_all_that_stayed": 1.61, "potential_energy": -1.5, "taken_up_by_friction": 4.84, "lost_in_changes_of_electronic_state": -0.04, "lost_by_the_total's_error": 0.08}, "some_steps": {"columns": ["fs", "the projectile's depth, Å", "its kinetic energy, eV", "its nearest atom, Å", "the slab's kinetic energy, eV", "the potential energy, eV"], "rows": [[1.1, -2.76, 6.96, "Cu 2.85", 0.0, -1.97], [8.3, -2.13, 8.15, "Cu 2.24", 0.01, -3.2], [15.1, -1.5, 8.04, "Cu 1.64", 0.01, -3.19], [21.0, -1.08, 2.41, "Cu 1.36", 0.9, 1.62], [25.5, -1.02, 3.73, "Cu 1.57", 3.23, -2.14], [35.0, -1.17, 4.42, "Cu 1.77", 3.46, -3.05], [44.3, -1.43, 4.64, "Cu 1.92", 2.41, -2.22], [53.5, -1.71, 4.45, "Cu 2.26", 1.77, -1.36], [159.4, -1.94, 1.9, "Cu 2.31", 2.7, 0.0], [336.9, -1.76, 1.85, "Cu 1.82", 2.23, -1.38], [482.2, -1.68, 1.35, "Cu 2.08", 1.57, -1.67], [686.2, -1.47, 0.62, "Cu 2.06", 1.69, -2.13]]}}, "the_hardest_collision": {"about": "The step with the greatest force on the projectile, before anything had left. Its potential energy counts from the slab at rest and the projectile far away, and is a single point in each method on r²SCAN's structures. ", "fs": 21.0, "depth_Å": -1.08, "nearest_atom": "Cu", "distance_Å": 1.36, "r²SCAN_force_eV_per_Å": 31.0, "the_projectile's_kinetic_energy_eV": 2.41, "potential_energy_eV": {"r²SCAN": 1.62, "r²SCAN+rVV10": 1.53, "PBEsol": 1.17, "RPBE": 2.38}, "the_methods'_spread": "1.21 eV, which is 24% of the impact's energy"}, "afterwards": {"about": "The slab was relaxed in r²SCAN to forces of 0.07 eV/Å, which can leave a few tenths of an eV of strain. The lasting energy is that of this slab over the untouched slab's and the free projectile's. The other methods' are single points on r²SCAN's structures. One k-point couples the damage to its periodic images, so each method's value includes +0.20 eV, by which a shifted 2×2 mesh changes r²SCAN's on the same structures.", "lasting_energy_eV (negative is downhill)": {"r²SCAN": -3.88, "r²SCAN+rVV10": -3.93, "PBEsol": -4.09, "RPBE": -3.59}, "methods_on_its_sign": "they agree", "the_projectile's_place": "21.83 -1.29 1.48"}, "starting_structure": {"about": "36 atoms at and beneath the first contact, relaxed in r²SCAN. All places are in Cartesian Å, with x and y from the aim, and z from the host's top. The line of flight crosses x = y = 0 at z = 2.00.", "cell": [[13.081, 5.035, 0.0], [-10.901, 8.811, 0.0], [0.0, 0.0, 22.2]], "atoms": ["Cu -0.71 -0.04 0.00", "Cu 1.46 1.22 0.00", "Cu 1.47 -1.31 0.00", "Cu -0.72 2.47 0.00", "Cu -0.72 -2.56 0.00", "Cu -2.90 1.22 0.00", "Cu -2.89 -1.30 0.00", "Cu 3.65 -0.04 0.00", "Cu 1.47 3.74 0.00", "Cu 1.47 -3.82 0.00", "Cu 3.65 2.48 0.00", "Cu 3.65 -2.56 0.00", "Cu -2.90 3.74 0.00", "Cu -2.89 -3.82 0.00", "Cu -0.71 4.99 0.00", "Cu -5.08 -0.04 0.00", "Cu -0.71 -5.07 0.00", "Cu 0.74 -0.04 -2.08", "Cu -1.44 1.22 -2.08", "Cu -1.44 -1.30 -2.08", "Cu 0.74 2.48 -2.08", "Cu 0.74 -2.56 -2.08", "Cu 2.92 1.22 -2.08", "Cu 2.92 -1.30 -2.08", "Cu -3.61 -0.04 -2.08", "Cu -1.44 3.74 -2.08", "Cu -1.44 -3.82 -2.08", "Cu -3.62 2.47 -2.08", "Cu -3.63 -2.56 -2.08", "Cu 2.92 3.74 -2.08", "Cu 0.01 1.22 -4.16", "Cu 0.01 -1.30 -4.15", "Cu -2.17 -0.04 -4.16", "Cu 2.20 -0.04 -4.16", "Cu -2.16 2.48 -4.16", "Cu 2.19 2.48 -4.15"]}, "notes_on_the_results": {"doubts": ["The total energy fell by up to 0.26 eV (5% of the impact's energy). By the end it was only 0.08 eV off.", "The run reached its limit of time at 703 fs, while an atom was still fast or loose or might rebound, so more might yet have happened."]}, "run_times": ["r²SCAN relaxation in VASP (155 atoms): 2,697 s on 32 vCPUs (Intel Xeon).", "single points of a free atom or molecule in VASP, in several spin states (r²SCAN) (1 atoms): 80 s on 16 vCPUs (AMD EPYC).", "a leg of a r²SCAN trajectory in VASP, 6 runs (156 atoms): 12,174 to 12,351 s each on 32 vCPUs (AMD EPYC, Intel Xeon).", "single points in VASP (r²SCAN, r²SCAN+rVV10, PBEsol, RPBE), 3 runs (155 to 156 atoms): 984 to 1,386 s each on 32 vCPUs (AMD EPYC, Intel Xeon).", "single points of a free atom or molecule in VASP, in several spin states (r²SCAN, r²SCAN+rVV10, PBEsol, RPBE) (1 atoms): 267 s on 16 vCPUs (AMD EPYC).", "r²SCAN relaxation in VASP, after an impact (156 atoms): 3,092 s on 32 vCPUs (Intel Xeon).", "single point in VASP (r²SCAN), 2 runs (155 to 156 atoms): 2,292 to 2,319 s each on 32 vCPUs (AMD EPYC, Intel Xeon).", "r²SCAN single point in VASP, with Bader's charges by critic2 (155 atoms): 992 s on 32 vCPUs (Intel Xeon)."]}